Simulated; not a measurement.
{"formula": "YOAt", "space_group": "P4/nmm", "property": "orbital make-up of the electronic states", "method": {"name": "r²SCAN+rVV10, with Löwdin's projections of the states", "program": "our DFT code", "known_error": "In our tests on 61 crystals, our DFT code and VASP agreed within 0.05 eV on a centre and 1 point on a share nine times in ten, but another choice of orbitals often changes a share by 10 to 60% of itself, and typically moves a centre by 0.1 eV, or by 0.3 for an early metal's d and 0.7 for a metal's p."}, "notes": ["Our DFT code projects the states on free atoms' orbitals, made orthogonal by Löwdin's method, and our own script averages over energy, so counts and shares are approximate.", "A shell's centre is the mean energy of the middle 80% of its filled states, over all its element's atoms, and its marks are the means around their 10% and 90% points. Its count includes its share of the bonds, so a formally empty shell has one too.", "What a shell has below the lowest energy that is counted, as in the 2s bands of N, O and F, is left out, so its count can be short.", "Energies are from the valence-band top, and states are counted down to −12 eV. A shell may have gaps between its marks, so its centre is a mean and needn't be a level. Weight in a distant band can pull a mark far out, and the centre too.", "The shares of the highest filled and the lowest empty state are means over any states that are degenerate with them. Those within 0.3 eV can differ, since a flatter band nearby can outweigh that state.", "The rest of the states lies in shells that aren't named, such as most elements' outer s, or in no orbital, as between the atoms. Most metals' empty p shells aren't projected on, so their neighbours' counts and shares take in part of that weight.", "The d shell of Y is wide enough to take in part of the neighbours' states, so its weight in the filled states can be too high.", "These states are calculated without spin–orbit coupling, which would split At 6p.", "The remaining notes are on the crystal's structure and ground state.", "Nearly all the compounds of At from which the hull is built are copies of like elements' compounds, so a missing competing phase is likelier than usual.", "Spin–orbit coupling, left out unless a result names it, is strong in At. In our r²SCAN tests it raised four astatides' formation energies by 0.2 eV per At atom, lowered KAtF₄'s by as much, and narrowed the astatides' gaps by up to 0.9 eV.", "The gap in r²SCAN+rVV10 is typically 20 to 30% too narrow, by our tests.", "With spin–orbit coupling a gap in r²SCAN+rVV10 is usually too narrow, so it needn't be nearer the real one than the gap without."], "structure": {"origin_choice": 2, "cell": {"a": 3.963, "c": 9.478}, "sites": [["Y", "2c", 0.25, 0.25, 0.1122], ["O", "2a", 0.75, 0.25, 0], ["At", "2c", 0.25, 0.25, 0.6761]], "relaxed_in": "r²SCAN+rVV10", "starting_structure": "a guess, made by putting other elements into another crystal's structure, with its cell estimated from like compounds, by learned potentials and a fit to DFT's volumes"}, "values": {"filled_shells": {"Y 4d": {"electrons_per_atom": 1.3, "centre_eV": -3.48, "lower_mark_eV": -4.6, "upper_mark_eV": -1.3}, "O 2p": {"electrons_per_atom": 4.9, "centre_eV": -3.52, "lower_mark_eV": -4.6, "upper_mark_eV": -2.1}, "At 6p": {"electrons_per_atom": 5.3, "centre_eV": -1.75, "lower_mark_eV": -3.3, "upper_mark_eV": -0.5}}, "shares_within_0.3_eV_of_the_valence_band_top_percent": {"At 6p": 90, "Y 4d": 6, "O 2p": 3, "the rest": 1}, "shares_within_0.3_eV_of_the_conduction_band_bottom_percent": {"Y 4d": 70, "O 2p": 3, "At 6p": 1, "the rest": 26}, "shares_of_the_highest_filled_state_percent": {"At 6p": 91, "Y 4d": 5, "O 2p": 4, "the rest": 1}, "shares_of_the_lowest_empty_state_percent": {"Y 4d": 63, "O 2p": 6, "At 6p": 1, "the rest": 31}}, "ground_state": {"method": "r²SCAN+rVV10", "program": "our DFT code", "energy_above_hull_meV_per_atom": 0, "magnetic_order": "none"}, "run_times": {"this_property": ["Our DFT code, r²SCAN+rVV10 single point with density of states (6 atoms, 147 k-points, 1,176-point k-mesh for the density of states): 18 s on 16 vCPUs (Intel Xeon)."]}}